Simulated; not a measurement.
{"formula": "EuLuSe2", "space_group": "R-3m", "property": "relaxed structure and formation energy", "method": {"name": "r²SCAN", "program": "dft", "known_error": "On compounds other than oxides and halides in our tests, it missed measured formation enthalpies by 0.06 eV per atom and volumes by 1.6% on average. Its competing phases and elements may have used any of our builds. Put on one zero, their energies agreed within 0.13 meV per atom in nine of ten, but about one magnetic run in fifty ended in another state."}, "notes": ["A learned potential took the relaxation's first steps, and DFT finished it. No distortion of lower symmetry was looked for, except any that an order of spins or orbitals brings, so the crystal may be unstable against one.", "The hull is built from a list of measured and predicted phases of these elements, in the same method. Most of those were relaxed by a learned potential and then loosely by DFT, which in a few left the potential's cell as it was.", "The states at the Fermi level are averaged over about 0.1 eV.", "Our list of phases has no other structure of this formula, so none was compared.", "r²SCAN puts Eu's filled 4f levels too high, which narrows the gap of a compound of divalent Eu or closes it, and its volume can be 5% too small.", "r²SCAN can choose the wrong magnetic order in a metal."], "caution": "Some of these results are doubtful; see the notes after them.", "structure": {"cell": {"a": 4.094, "c": 20.522}, "sites": [["Eu", "3a", 0, 0, 0], ["Lu", "3b", 0, 0, 0.5], ["Se", "6c", 0, 0, 0.2426]], "relaxed_in": "r²SCAN", "before_relaxation": {"source": "a guess, made by putting other elements into another crystal's structure, and relaxing or resizing it with learned potentials", "space_group": "R-3m", "cell": {"a": 4.082, "c": 20.386}, "sites": [["Eu", "3a", 0, 0, 0], ["Lu", "3b", 0, 0, 0.5], ["Se", "6c", 0, 0, 0.2428]]}}, "values": {"formation_energy_eV_per_atom": -2.075, "energy_above_hull_meV_per_atom": 0, "cohesive_energy_eV_per_atom": 4.97, "band_gap_eV": 0.0, "states_at_fermi_level_per_eV_per_atom": 0.37, "unenhanced_sommerfeld_coefficient_mJ_per_K2_per_mol_of_atoms": 0.88, "density_g_per_cm3": 8.11, "volume_Å3_per_atom": 24.83, "magnetic_order": "antiferromagnetic", "kind_of_order_is_decided_in_this_method": false, "net_moment_μB_per_formula_unit": 0.0, "dimensions_of_bonding": 3, "is_polar": false, "nearest_neighbours_Å": {"Lu–Se": 2.83, "Eu–Se": 3.01}, "neighbours": {"Eu": "6 Se at 3.01 Å [EuSe₆ octahedron, angles 86 to 94°]", "Lu": "6 Se at 2.83 Å [LuSe₆ octahedron]", "Se": "3 Lu at 2.83 Å and 3 Eu at 3.01 Å"}, "lowest_mixture_of_other_formulas": [{"formula": "Eu4LuSe5", "space_group": "C2/m", "share_of_atoms": 0.625, "formation_energy_eV_per_atom": -2.228, "structure_is_by_analogy": true}, {"formula": "Lu5Se6", "space_group": "C2/m", "share_of_atoms": 0.295, "formation_energy_eV_per_atom": -1.969, "structure_is_by_analogy": true}, {"formula": "Lu2Se", "space_group": "P4/nmm", "share_of_atoms": 0.08, "formation_energy_eV_per_atom": -1.207, "structure_is_by_analogy": true}], "energy_above_that_mixture_meV_per_atom": -5}, "notes_on_the_results": {"notes": ["Through its 6 Se, Eu shares edges with 6 Eu and 6 Lu, and corners with 6 Lu. Through its 6 Se, Lu shares edges with 6 Eu and 6 Lu, and corners with 6 Eu.", "The formation energy is relative to distorted bcc Eu (antiferromagnetic in r²SCAN), hcp Lu (ferromagnetic in r²SCAN, unlike the real metal; the moments lower that metal by about 25 meV per Lu atom) and trigonal Se.", "The relaxed crystal is itself among the listed phases, one built by analogy with a form of SmEuSe₂.", "The magnetic order is undecided, since the lowest states are too close to rank with confidence."]}, "run_times": {"relaxation_and_ground_state": ["The learned potential PET-OMat, first guess at the structure, which DFT may not use (4 atoms): 14 s on 4 vCPUs (Intel Xeon).", "r²SCAN single point, 5 runs (spin-polarised): from 9 s (4 atoms, 108 k-points) to 51 s (8 atoms, 196 k-points, light settings) on 4 vCPUs (Intel Xeon), summing to 2.6 min.", "r²SCAN single point, 5 runs (spin-polarised): from 10 s (8 atoms, 196 k-points, light settings) to 37 s (8 atoms, 1,024 k-points) on 16 vCPUs (Intel Xeon), summing to 1.8 min.", "r²SCAN relaxation, 2 runs (4 atoms, spin-polarised): 12 s (500 k-points, 5 steps) and 22 s (2,048 k-points, 4 steps) on 16 vCPUs (Intel Xeon).", "r²SCAN single point with band energies (8 atoms, 1,024 k-points, bands at 111 k-points, spin-polarised): 40 s on 16 vCPUs (Intel Xeon).", "Together these used 59 vCPU-minutes."]}}